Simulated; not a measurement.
{"series": "Adsorption of the dimethylaminosilanes on bare monoclinic HfO₂(001)", "what_changes": "the number of amino groups", "about": "These values are gathered from the members' own records, and the series may have further members that aren't given here. A pair of members is compared in the methods that have both. The methods disagree on it if two put it in opposite orders, each by more than any stated margin, and it's otherwise too close to tell if one is within that margin. Signs are counted likewise. A percentage is null where the mean size is within the margin. Agreement between methods doesn't show that they're right.", "quantities": [{"quantity": "adsorption energy, in eV", "methods_and_checks": ["Plane-wave PAW DFT, with one adsorbate in a periodic slab's cell. A learned potential proposed the poses, r²SCAN+rVV10 relaxed the best, and the other functionals took its lowest structure, which they relaxed again on metals and left as it was elsewhere, so another form may be lower in them. Each value is for the lowest structure found in which the adsorbate stays whole, counted from the clean slab and the free adsorbate, and is negative for binding. A member that reacted in every start, or in effect in its lowest structure, is missing. Reactions weren't searched for and no barrier was calculated, so a member with no remark on a lower product may be only metastable too. Members can also differ in their cell, as each one's coverage shows, and unlike surfaces in their slab's thickness and in how fully they're ended."], "members": [{"member": "SiH4", "note": "0.9 per nm²; Si bonded to the surface's O at 1.68 Å, with 1 Hf–O bond of the slab opened; counted from a metastable form of the clean slab; the search also met a lower product of a reaction, at -1.99 eV in r²SCAN+rVV10; its class is unchecked against measurements", "r²SCAN+rVV10": -1.62, "rev-vdW-DF2": -1.21, "RPBE-D3": -0.99, "HSE06-D3": -1.75, "ωB97M-V": -1.51}, {"member": "SiH3(NMe2)", "note": "0.9 per nm²; Si bonded to the surface's O at 1.67 Å, with 1 Hf–O bond of the slab opened; counted from a metastable form of the clean slab; the search also met a lower product of a reaction, at -3.00 eV in r²SCAN+rVV10; its class is unchecked against measurements", "r²SCAN+rVV10": -2.12, "rev-vdW-DF2": -1.67, "RPBE-D3": -1.48, "HSE06-D3": -2.31, "ωB97M-V": -2.04}, {"member": "SiH(NMe2)3", "note": "0.9 per nm²; N bonded to the surface's Hf at 2.19 Å, with 1 Hf–O bond of the slab opened; counted from a metastable form of the clean slab; the search also met a lower product of a reaction, at -3.47 eV in r²SCAN+rVV10; its class is unchecked against measurements", "r²SCAN+rVV10": -2.54, "rev-vdW-DF2": -2.04, "RPBE-D3": -1.93, "HSE06-D3": -2.61, "ωB97M-V": -2.71}], "agreement": {"margin": 0.05, "all methods": {"on_each_member's_sign": {"agree": 3, "disagree": 0}, "on_each_pair's_order": {"agree": 3, "disagree": 0}}, "rev-vdW-DF2 against r²SCAN+rVV10": {"on_each_member's_sign": {"agree": 3, "disagree": 0}, "on_each_pair's_order": {"agree": 3, "disagree": 0}, "mean_difference": 0.453, "mean_absolute_difference_as_percent_of_the_mean_size": 21.7, "mean_absolute_difference_in_changes_between_members_as_percent_of_their_mean_size": 9.8}, "RPBE-D3 against r²SCAN+rVV10": {"on_each_member's_sign": {"agree": 3, "disagree": 0}, "on_each_pair's_order": {"agree": 3, "disagree": 0}, "mean_difference": 0.627, "mean_absolute_difference_as_percent_of_the_mean_size": 29.9, "mean_absolute_difference_in_changes_between_members_as_percent_of_their_mean_size": 3.3}, "HSE06-D3 against r²SCAN+rVV10": {"on_each_member's_sign": {"agree": 3, "disagree": 0}, "on_each_pair's_order": {"agree": 3, "disagree": 0}, "mean_difference": -0.13, "mean_absolute_difference_as_percent_of_the_mean_size": 6.2, "mean_absolute_difference_in_changes_between_members_as_percent_of_their_mean_size": 13.0}, "ωB97M-V against r²SCAN+rVV10": {"on_each_member's_sign": {"agree": 3, "disagree": 0}, "on_each_pair's_order": {"agree": 3, "disagree": 0}, "mean_difference": 0.00667, "mean_absolute_difference_as_percent_of_the_mean_size": 5.7, "mean_absolute_difference_in_changes_between_members_as_percent_of_their_mean_size": 30.4}}}]}